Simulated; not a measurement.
{"property": "how strain changes a point defect's energies", "host": "wurtzite GaN", "formula": "GaN", "defect": "Nb on a site of Ga", "symbol": "Nb_Ga", "method": "Plane-wave PAW DFT, in a supercell of 300 sites with one k-point at Γ, Gaussian smearing of 0.01 eV and no symmetry, at 0 K and without vibrations, dispersion or spin–orbit coupling. Each charge starts from its own lowest site, structure and spin, which a search of many sites, rebonded shapes and random moves had found in r²SCAN and HSE06, without strain. HSE06 relaxed the atoms to 0.005 eV/Å without strain, and to 0.01 at each strain of the series. DD-r²SCAN, r²SCAN and HSEsol each moved the atoms again, without strain. Each method has its own lattice and elastic constants, and its cutoff's middle is 510 eV in HSE06, 570 eV in DD-r²SCAN, 570 eV in r²SCAN and 570 eV in HSEsol. DD-r²SCAN is a dielectric-dependent global hybrid on r²SCAN, whose 18.4% of exact exchange is the inverse of r²SCAN's optical permittivity. G₀W₀ gives only the slope of the host's gap, on r²SCAN's orbitals and lattice and among 6×6×2 k-points, and warned that its gap or screening isn't converged. Each relaxed cell was searched for lower electronic states, with an open shell's net spin held. A strained one starts from the unstrained structure and magnetic order, so another form may come lower under strain. Dipoles come from the stress less the perfect supercell's, averaged over the defect's own symmetry. Charged formation energies have Kumagai and Oba's correction, with r²SCAN's static permittivity and its slope in the strain. Their dipoles take the band edge's own slope, in place of the program's estimated offset.", "known_error": "Against measurements, and as a share of their mean size, HSE06 missed the volumes of 12 dopants in Si, Ge, GaAs and diamond by 20% on average, the pressure shifts of 16 levels in Si, Ge, GaAs and InP by 19%, and the traceless dipoles of 6 defects in Si and diamond by 26%, with every clear sign right. Most of those levels' shifts are largely the band's own. No other host was checked, and so no oxide or nitride.", "definitions": "Strain and stress are positive in tension. The conventional cell's a lies along x and its b in the plane of x and y, and tensors are listed as xx, yy, zz, yz, xz and xy. The elastic dipole is minus the formation energy's slope in the strain, with the atoms' chemical potentials fixed. The relaxation volume is that energy's slope in the pressure, where 1 Å³ is 6.24 meV/GPa. It's the crystal's change of volume at a fixed number of sites. An atom's listed neighbours are only its nearest, and may leave out bonds that are over about a tenth longer. A charged defect's values depend on where its electrons go, and have the Fermi level tied to the valence band's top unless they name the conduction band. Where a strain splits either edge, dipoles and slopes take its mean, while the series takes the highest valence state and the lowest conduction one. Under biaxial strain the crystal is a film on the named plane with a free face, and under uniaxial stress a bar along the named direction with free sides, both by linear elasticity. Planes or directions that are alike in HSE06 are listed apart where another method tells them apart. They may be alike only by chance. Otherwise that method's state has less symmetry, or a slight distortion was averaged away in HSE06, and then which of them is singled out is arbitrary. Slopes are for the printed orientation under each equivalent plane or direction. The series takes at each sign the one that lowers the energy most, as if the defect could turn. Each charge is oriented and turned by itself, so the difference of two charges' printed slopes needn't be a level's. The values hold only for the printed form and its copies under the host's symmetry. Any form on an unlike site or along an unlike bond (basal instead of along c, or the reverse) wasn't strained, though it can lie close in energy and have slopes of the other sign.", "notes": ["r²SCAN has no value for the charge 0, since a carrier spread over the supercell."], "host_crystal": {"space_group": "P6_3mc", "a_b_c_Å": {"HSE06": [3.185, 3.185, 5.178], "DD-r²SCAN": [3.171, 3.171, 5.157], "r²SCAN": [3.184, 3.184, 5.184], "HSEsol": [3.162, 3.162, 5.143]}, "volume_per_atom_Å3": {"HSE06": 11.37, "DD-r²SCAN": 11.23, "r²SCAN": 11.38, "HSEsol": 11.13}, "bulk_modulus_GPa": {"HSE06": 199, "DD-r²SCAN": 209, "r²SCAN": 196, "HSEsol": 210}, "elastic_constants_in_HSE06_GPa": {"C11": 368, "C12": 134, "C13": 96, "C33": 402, "C44": 101, "C66": 117}, "band_gap_eV": {"HSE06": 3.22, "DD-r²SCAN": 3.81, "r²SCAN": 2.37, "HSEsol": 3.33}, "gap_under_pressure_meV_per_GPa": {"HSE06": 38.6, "DD-r²SCAN": 37.6, "r²SCAN": 35.7, "HSEsol": 36.7, "G₀W₀": 46.2}, "dipole_to_add_per_unit_charge_for_the_conduction_band_in_HSE06_eV": [5.9, 5.9, 11.2, 0.0, 0.0, 0.0]}, "states": [{"charge": 2, "net_spin_μB": 0, "structure_in_HSE06": {"point_group_within_0.1_Å": "3m", "in_words": "One Nb has 4 N at 1.94 Å, and lies on a site of Ga, which in the perfect crystal has 4 neighbours at a mean 1.95 Å.", "nearest_atoms_Å": ["Nb 0.00 0.00 0.00", "N 0.00 0.00 1.94", "N 1.60 -0.92 -0.60", "N 0.00 1.84 -0.60", "N -1.60 -0.92 -0.60"]}, "Bader_charges_and_volumes_in_HSE06": "Nb +2.45 e and 11.0 Å³; the perfect host's Ga +1.69 e and 9.1 Å³; the perfect host's N -1.69 e and 13.7 Å³", "elastic_dipole_eV": {"HSE06": [10.8, 10.8, 2.1, 0.0, 0.0, 0.0], "DD-r²SCAN": [11.5, 11.5, 2.4, 0.0, 0.0, 0.0], "r²SCAN": [11.7, 11.7, 2.6, 0.0, 0.0, 0.0], "HSEsol": [11.3, 11.3, 2.1, 0.0, 0.0, 0.0]}, "relaxation_volume_Å3": {"HSE06": 6.3, "DD-r²SCAN": 6.5, "r²SCAN": 7.1, "HSEsol": 6.3}, "relaxation_volume_with_the_Fermi_level_at_the_conduction_band_Å3": {"HSE06": 18.7, "DD-r²SCAN": 18.6, "r²SCAN": 18.5, "HSEsol": 18.0}, "slopes_of_the_formation_energy": {"meV_per_%_of_biaxial_strain": {"(0 0 1)": {"HSE06": -205, "DD-r²SCAN": -219, "r²SCAN": -221, "HSEsol": -216}}, "meV_per_%_of_strain_under_uniaxial_stress": {"[1 0 0], [1 1 0], [0 1 0]": {"HSE06": -70, "DD-r²SCAN": -74, "r²SCAN": -75, "HSEsol": -72}}}}, {"charge": 1, "net_spin_μB": 1, "structure_in_HSE06": {"point_group_within_0.04_Å": "m", "in_words": "One Nb has 4 N at 1.98 to 2.05 Å, and lies on a site of Ga, which in the perfect crystal has 4 neighbours at a mean 1.95 Å. The largest moments, in μB, are 0.73 on Nb.", "nearest_atoms_Å": ["Nb 0.00 0.00 0.00", "N 1.66 -0.94 -0.53", "N -1.70 -0.90 -0.56", "N -0.05 1.93 -0.56", "N -0.01 0.02 2.05"]}, "Bader_charges_and_volumes_in_HSE06": "Nb +2.15 e and 12.2 Å³", "elastic_dipole_eV": {"HSE06": [10.2, 9.0, 2.6, -0.2, 0.4, -1.0], "DD-r²SCAN": [11.1, 9.8, 2.9, -0.2, 0.4, -1.1], "r²SCAN": [10.8, 9.6, 3.0, -0.2, 0.4, -1.1], "HSEsol": [11.4, 8.8, 2.4, -0.4, 0.0, 0.0]}, "relaxation_volume_Å3": {"HSE06": 5.8, "DD-r²SCAN": 6.1, "r²SCAN": 6.4, "HSEsol": 5.8}, "relaxation_volume_with_the_Fermi_level_at_the_conduction_band_Å3": {"HSE06": 12.0, "DD-r²SCAN": 12.1, "r²SCAN": 12.1, "HSEsol": 11.6}, "slopes_of_the_formation_energy": {"meV_per_%_of_biaxial_strain": {"(0 0 1)": {"HSE06": -180, "DD-r²SCAN": -194, "r²SCAN": -190, "HSEsol": -190}}, "meV_per_%_of_strain_under_uniaxial_stress": {"[1 0 0]": {"HSE06": -69, "DD-r²SCAN": -74, "r²SCAN": -72, "HSEsol": -81}, "[1 1 0]": {"HSE06": -45, "DD-r²SCAN": -49, "r²SCAN": -47, "HSEsol": -55}, "[0 1 0]": {"HSE06": -69, "DD-r²SCAN": -74, "r²SCAN": -72, "HSEsol": -55}}}}, {"charge": 0, "net_spin_μB": 2, "structure_in_HSE06": {"point_group_within_0.04_Å": "3m", "in_words": "One Nb has 4 N at 2.06 to 2.16 Å, and lies 0.17 Å from a site of Ga, which in the perfect crystal has 4 neighbours at a mean 1.95 Å. The largest moments, in μB, are 1.47 on Nb.", "nearest_atoms_Å": ["Nb 0.00 0.00 0.00", "N 1.73 -1.00 -0.50", "N 0.00 2.00 -0.50", "N -1.73 -1.00 -0.50", "N 0.00 0.00 2.16"]}, "Bader_charges_and_volumes_in_HSE06": "Nb +1.78 e and 13.8 Å³", "elastic_dipole_eV": {"HSE06": [10.3, 10.3, 4.7, 0.0, 0.0, 0.0], "DD-r²SCAN": [11.1, 11.1, 5.4, 0.0, 0.0, 0.0], "HSEsol": [10.6, 10.6, 4.3, 0.0, 0.0, 0.0]}, "relaxation_volume_Å3": {"HSE06": 6.8, "DD-r²SCAN": 7.0, "HSEsol": 6.5}, "slopes_of_the_formation_energy": {"meV_per_%_of_biaxial_strain": {"(0 0 1)": {"HSE06": -183, "DD-r²SCAN": -196, "HSEsol": -191}}, "meV_per_%_of_strain_under_uniaxial_stress": {"[1 0 0], [1 1 0], [0 1 0]": {"HSE06": -62, "DD-r²SCAN": -66, "HSEsol": -64}}}}], "levels": [{"transition": "(+2/+1)", "above_the_valence_band_eV": {"HSE06": 2.35, "DD-r²SCAN": 2.53, "r²SCAN": 1.9, "HSEsol": 2.36}, "growth_of_its_distance_from_the_valence_band_meV_per_GPa": {"HSE06": -3, "DD-r²SCAN": -3, "r²SCAN": -4, "HSEsol": -3}, "growth_of_its_distance_from_the_conduction_band_meV_per_GPa": {"HSE06": 42, "DD-r²SCAN": 40, "r²SCAN": 40, "HSEsol": 40}}, {"transition": "(+1/0)", "above_the_valence_band_eV": {"HSE06": 3.04, "DD-r²SCAN": 3.2, "HSEsol": 3.07}, "growth_of_its_distance_from_the_valence_band_meV_per_GPa": {"HSE06": 6, "DD-r²SCAN": 6, "HSEsol": 5}, "growth_of_its_distance_from_the_conduction_band_meV_per_GPa": {"HSE06": 33, "DD-r²SCAN": 32, "HSEsol": 32}}], "agreement_of_the_methods": "Each of the defect's volumes and slopes has 3 to 4 methods. Of the 17 that aren't close to zero, they agree on every sign, and their range is a median 8% of the largest size. They agree on the order of the charges' volumes.", "series_in_HSE06": {"hydrostatic_pressure": {"volume_change_%": [-1.5, 0.0, 1.5], "pressure_GPa": [3.09, 0.0, -2.88], "band_gap_eV": [3.341, 3.225, 3.11], "charge_+2": {"change_in_formation_energy_meV": [119, 0, -115], "the_same_at_the_conduction_band_meV": [351, 0, -345], "mean_distance_from_Nb_to_its_4_nearest_N_Å": [1.933, 1.939, 1.944]}, "charge_+1": {"change_in_formation_energy_meV": [111, 0, -106], "the_same_at_the_conduction_band_meV": [227, 0, -221], "mean_distance_from_Nb_to_its_4_nearest_N_Å": [2.002, 2.009, 2.015]}, "charge_0": {"change_in_formation_energy_meV": [128, 0, -124], "mean_distance_from_Nb_to_its_4_nearest_N_Å": [2.08, 2.088, 2.095]}, "(+2/+1)_above_the_valence_band_eV": [2.342, 2.351, 2.359], "(+1/0)_above_the_valence_band_eV": [3.056, 3.038, 3.02]}, "biaxial_strain_on_(0 0 1)": {"strain_%": [-2.0, -1.0, 0.0, 1.0, 2.0], "stress_GPa": [-9.77, -4.71, 0.0, 4.37, 8.4], "volume_change_per_unit_strain": 1.52, "band_gap_eV": [3.321, 3.282, 3.225, 3.094, 2.944], "rise_of_the_valence_top_beyond_its_mean_slope_meV": [15, 4, 0, 62, 137], "charge_+2": {"change_in_formation_energy_meV": [426, 210, 0, -84, -148], "the_same_at_the_conduction_band_meV": [618, 324, 0, -346, -710], "mean_distance_from_Nb_to_its_4_nearest_N_Å": [1.927, 1.933, 1.939, 1.945, 1.951]}, "charge_+1": {"change_in_formation_energy_meV": [363, 181, 0, -120, -228], "the_same_at_the_conduction_band_meV": [459, 238, 0, -251, -509], "mean_distance_from_Nb_to_its_4_nearest_N_Å": [1.993, 2.001, 2.009, 2.017, 2.025]}, "charge_0": {"change_in_formation_energy_meV": [362, 183, 0, -182, -362], "mean_distance_from_Nb_to_its_4_nearest_N_Å": [2.068, 2.078, 2.088, 2.098, 2.108]}, "(+2/+1)_above_the_valence_band_eV": [2.288, 2.322, 2.351, 2.315, 2.271], "(+1/0)_above_the_valence_band_eV": [3.037, 3.04, 3.038, 2.975, 2.904]}, "uniaxial_stress_along_[1 0 0]_unless_another_is_named": {"strain_%": [-1.0, 0.0, 1.0], "stress_GPa": [-3.15, 0.0, 3.02], "volume_change_per_unit_strain": 0.52, "band_gap_eV": [3.206, 3.225, 3.166], "rise_of_the_valence_top_beyond_its_mean_slope_meV": [39, 0, 36], "charge_+2": {"change_in_formation_energy_meV": [145, 0, -1], "the_same_at_the_conduction_band_meV": [107, 0, -119], "mean_distance_from_Nb_to_its_4_nearest_N_Å": [1.937, 1.939, 1.941]}, "charge_+1": {"direction": ["[1 1 0]", null, "[1 0 0]"], "change_in_formation_energy_meV": [81, 0, -43], "the_same_at_the_conduction_band_meV": [62, 0, -102], "mean_distance_from_Nb_to_its_4_nearest_N_Å": [2.006, 2.009, 2.012]}, "charge_0": {"change_in_formation_energy_meV": [60, 0, -64], "mean_distance_from_Nb_to_its_4_nearest_N_Å": [2.084, 2.088, 2.091]}, "(+2/+1)_above_the_valence_band_eV": [2.287, 2.351, 2.308], "(+1/0)_above_the_valence_band_eV": [3.018, 3.038, 3.018]}}, "run_times": ["HSE06 relaxation and search for lower states of the perfect supercell, in the DFT code (300 atoms): 44 s on one H100.", "HSE06 relaxation and search for lower states, in the DFT code, 3 runs (300 atoms): 2,289 to 4,163 s each on 32 vCPUs (AMD EPYC 9755).", "HSE06 relaxations and searches for lower states under strain of the perfect supercell, in the DFT code, 4 runs (300 atoms): 83 to 145 s each on one H200.", "HSE06 relaxations and searches for lower states under strain, in the DFT code, 3 runs (300 atoms): 7,528 to 20,040 s each on 32 vCPUs (AMD EPYC).", "DD-r²SCAN relaxation and search for lower states of the perfect supercell, in the DFT code (300 atoms): 58 s on one H200.", "DD-r²SCAN relaxation and search for lower states, in the DFT code, 3 runs (300 atoms): 66 to 137 s each on one H100.", "r²SCAN relaxation and search for lower states of the perfect supercell, in the DFT code (300 atoms): 103 s on 32 vCPUs (AMD EPYC).", "r²SCAN relaxation and search for lower states, in the DFT code, 3 runs (300 atoms): 207 to 493 s each on 32 vCPUs (AMD EPYC, Intel Xeon).", "HSEsol relaxation and search for lower states of the perfect supercell, in the DFT code (300 atoms): 53 s on one H200.", "HSEsol relaxation and search for lower states, in the DFT code, 3 runs (300 atoms): 64 to 167 s each on one H100."]}